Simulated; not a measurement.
{"property": "segregation of a dopant, solute or vacancy to a planar fault", "host": "CdS", "host_structure": "wurtzite", "fault": "I2 stacking fault on (0 0 0 1)", "guest": "Te on a site of S, neutral", "series": ["Guests on sites of S at the I2 stacking fault on (0 0 0 1) in wurtzite CdS"], "definition": "A segregation energy is that of the cell with the guest at a site, less that with it at the reference, 13.1 Å from the fault's middle. A negative one means that the fault binds the guest. The record is for this charge alone, which needn't be the stable one.", "method": "r²SCAN, with plane waves and PAW, in a fixed periodic cell of 192 sites, in which the faults lie 27 Å apart and the guest 14.4 Å from its images. The learned potential PET-MAD, which knows no charge, relaxed 20 starts, with the guest or its neighbours pushed off each site. r²SCAN relaxed every atom, from each ideal site, shaken and without symmetry. The plane waves faded out smoothly about a cutoff of 390 eV, with Gaussian smearing of 0.01 eV, and energies are taken to zero width. The k-mesh was 2×2×1, shifted off Γ. The DFT code's search for lower electronic states ran on each final structure, and included magnetic ones. HSE06 and PBEsol repeated the main sites as single points on r²SCAN's structures, at 300 and 300 eV. The structures were scaled by 0.991 for PBEsol, which brings the pure host to that functional's own volume. There is no spin–orbit coupling, and no vibration or temperature. Neighbours are listed out to 3.10 Å, or to 1.22 times the nearest one's distance if that is more.", "known_errors": "No segregation energy has been checked against a measurement. Wider or longer cells moved ten guests' energies by 0.003 eV (3%) on average, and at most by 0.019. A search with about three times the starts, and harder shakes, changed one of 32 cases drawn at random by over 0.01 eV: an interstitial H, by 0.08. None of those guests had a lone pair.", "segregation_energy_on_the_site_nearest_the_fault's_middle_eV": {"r2SCAN": -0.026, "HSE06": -0.027, "PBEsol": -0.02}, "agreement": "The methods agree on the sign. They span 0.007, or 29% of their mean size.", "sites": [{"height_ang": -0.42, "segregation_energy_eV": {"r2SCAN": -0.026, "HSE06": -0.027, "PBEsol": -0.02}, "r2SCAN": {"without_the_guest": {"stacking": "cubic", "neighbours_ang": "3 Cd at 2.545, 1 Cd at 2.550", "bader_charge_e": -0.94}, "neighbours_ang": "3 Cd at 2.772, 1 Cd at 2.783", "move_off_the_site_ang": 0.01, "bader_charge_e": -0.63, "gap_on_a_mesh_that_misses_the_band_edges_eV": 2.14}}, {"height_ang": 2.97, "segregation_energy_eV": {"r2SCAN": -0.016, "HSE06": -0.017, "PBEsol": -0.013}, "r2SCAN": {"without_the_guest": {"stacking": "cubic", "neighbours_ang": "4 Cd at 2.547", "bader_charge_e": -0.94}, "neighbours_ang": "3 Cd at 2.773, 1 Cd at 2.780", "move_off_the_site_ang": 0.02, "bader_charge_e": -0.64, "gap_on_a_mesh_that_misses_the_band_edges_eV": 2.16}}, {"height_ang": -3.8, "segregation_energy_eV": {"r2SCAN": -0.01}, "r2SCAN": {"without_the_guest": {"stacking": "hexagonal", "neighbours_ang": "3 Cd at 2.544, 1 Cd at 2.549", "bader_charge_e": -0.94}, "neighbours_ang": "3 Cd at 2.771, 1 Cd at 2.784", "move_off_the_site_ang": 0.01, "bader_charge_e": -0.63, "gap_on_a_mesh_that_misses_the_band_edges_eV": 2.11}}, {"height_ang": -10.57, "segregation_energy_eV": {"r2SCAN": 0.0}, "r2SCAN": {"without_the_guest": {"stacking": "hexagonal", "neighbours_ang": "4 Cd at 2.546", "bader_charge_e": -0.95}, "neighbours_ang": "3 Cd at 2.773, 1 Cd at 2.783", "move_off_the_site_ang": 0.02, "bader_charge_e": -0.64, "gap_on_a_mesh_that_misses_the_band_edges_eV": 2.12}}, {"height_ang": 13.12, "role": "the reference", "stands_at_eV": 0.0, "r2SCAN": {"without_the_guest": {"stacking": "hexagonal", "neighbours_ang": "4 Cd at 2.546", "bader_charge_e": -0.95}, "neighbours_ang": "3 Cd at 2.773, 1 Cd at 2.783", "move_off_the_site_ang": 0.02, "bader_charge_e": -0.64, "gap_on_a_mesh_that_misses_the_band_edges_eV": 2.13}}], "change_in_the_fault's_energy_for_each_percent_of_those_sites_mJ_per_m2": {"about": "It's an estimate for dilute guests spread at random, with no segregation. One part sums the energies on the 3 atomic planes of S nearest the fault, and is uncertain by about 0.2, from the reference alone. The other is from the fault's own stress, as each per cent changes the lattice by +0.109%, taken as alike along all axes.", "r2SCAN": -0.3, "its_parts": {"from_the_sites": -0.6, "from_the_lattice": 0.3}}, "relaxation_volume_at_the_reference_from_the_cell's_pressure_r2SCAN_ang3": 16.6, "clean_fault_r2SCAN": {"energy_mJ_per_m2": 12.5, "expansion_along_the_normal_ang": 0.011, "volume_for_each_site_ang3": 25.41}, "perfect_crystal_r2SCAN": {"space_group": "P6_3mc (186)", "unstrained_cell_to_which_the_indices_refer": {"a_ang": 4.164, "b_ang": 4.164, "c_ang": 6.765, "alpha": 90.0, "beta": 90.0, "gamma": 120.0}, "bulk_modulus_at_fixed_shape_and_sites_GPa": 60, "unstrained_gap_eV": 1.64}, "structures_r2SCAN": {"about": "The atoms are those nearest the guest, in Å from it, with z along the fault's normal.", "cell_ang": [[12.492, -7.212, 0.0], [0.0, 14.424, 0.0], [-2.082, -1.202, 27.071]], "at_a_height_of_-0.42_ang": ["Te 0.000 0.000 0.000", "Cd -2.262 1.306 0.926", "Cd 2.260 1.309 0.929", "Cd -0.001 -2.613 0.926", "Cd -0.003 0.001 -2.783", "S 2.120 -1.224 -3.436", "S -0.002 2.452 -3.436", "S -2.124 -1.225 -3.438", "S 4.230 0.003 0.011", "S 2.113 -3.666 0.009", "S 2.117 3.666 0.011", "S -2.116 -3.666 0.008", "S -4.233 0.003 0.009", "S -2.119 3.665 0.010", "S -0.001 -2.446 3.462", "S -2.120 1.224 3.463", "S 2.118 1.224 3.465"], "at_the_reference": ["Te 0.000 0.000 0.000", "Cd 2.261 -1.305 0.934", "Cd -2.261 -1.306 0.934", "Cd 0.001 2.611 0.934", "Cd 0.001 0.000 -2.783", "Cd 0.001 0.000 4.196", "S -2.121 -1.225 -3.439", "S 2.122 -1.225 -3.439", "S 0.001 2.449 -3.439", "S -4.231 -0.005 0.016", "S -2.111 3.667 0.016", "S 2.112 3.668 0.016", "S 4.232 -0.005 0.016", "S -2.120 -3.662 0.016", "S 2.121 -3.662 0.016", "S -2.114 -1.221 3.467", "S 0.000 2.442 3.467", "S 2.115 -1.221 3.467"]}, "run_times": ["r²SCAN relaxation of the perfect crystal, in the DFT code (4 atoms): 13 s on 8 vCPUs (AMD EPYC).", "r²SCAN relaxation of a fault, with single points of it and of the perfect crystal, in the DFT code (16 atoms): 48 s on 16 vCPUs (AMD EPYC).", "a search of a guest's sites and forms on the learned potential PET-MAD (192 atoms): 93 s on 16 vCPUs (AMD EPYC).", "r²SCAN runs of the wide cell without a guest, in the DFT code, 2 runs (192 atoms): 40 to 212 s each on 16 vCPUs (AMD EPYC, Intel Xeon).", "r²SCAN relaxation and single point of a guest at one site, in the DFT code, 5 runs (192 atoms): 365 to 2,891 s each on 16 vCPUs (AMD EPYC, Intel Xeon).", "HSE06 single points on r²SCAN's structures, in the DFT code (192 atoms): 80 s on one H100.", "PBEsol search for the perfect crystal's volume, in the DFT code (4 atoms): 5 s on 8 vCPUs (AMD EPYC).", "PBEsol single points on r²SCAN's structures, in the DFT code, 3 runs (192 atoms): 211 to 724 s each on 16 vCPUs (AMD EPYC, Intel Xeon, Intel Xeon Platinum 8259CL)."]}